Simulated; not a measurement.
{"series": "Vacancies, alone or with a guest, diffusing along the (001) twin boundary of HfO2 (monoclinic)", "what_changes": "the moving element or its charge", "about": "These values are gathered from the members' own records, and the series may have further members that aren't given here. A pair of members is compared in the methods that have both. The methods disagree on it if two put it in opposite orders, each by more than any stated margin, and it's otherwise too close to tell if one is within that margin. Signs are counted likewise. A percentage is null where the mean size is within the margin. Agreement between methods doesn't show that they're right.", "quantities": [{"quantity": "migration barrier in the easiest direction, in eV", "methods_and_checks": ["r²SCAN forms and saddles in the DFT code, from a learned potential's search, with the other methods as single points on those structures, scaled to their own lattices. They're at 0 K, with one defect in a small periodic cell. Each migration barrier counts from the lowest state in its own cell, so a boundary that binds the mover can have a higher one than the crystal and still carry more. A migration barrier leaves out the cost of forming the defect. A charged cell has no correction for its images. No antisites were sought. DD-PBE0 is a dielectric-dependent hybrid, whose share of exact exchange, 0.22, is one over r²SCAN's electronic permittivity of the host. This sort missed its lab check, of migration barriers in oxides. The mean error of r²SCAN was 2.69 eV for 6 measured activation energies, none in HfO₂ (75% of their size, with all of ours too low). Differences between movers in one oxide were off by 2.33 eV, or 166% of their measured size. A measured one can include the cost of forming the defect, which a migration barrier doesn't."], "members": [{"member": "the O vacancy, at charge +2", "r²SCAN": 1.22, "HSE06": 1.28, "DD-PBE0": 1.27, "PBEsol": 1.17}, {"member": "the O vacancy, at charge 0", "note": "For the O vacancy, at the boundary: it probably lies lower just beyond the searched zone, so it may not stay at the boundary.", "r²SCAN": 2.31, "HSE06": 2.45, "DD-PBE0": 2.44, "PBEsol": 2.02}, {"member": "Al in place of Hf, with one Hf vacancy, at charge -5", "note": "For Al in place of Hf, with one Hf vacancy, at the boundary: its route along [010] passes a form with an atom on another element's site, and such routes weren't sought systematically.", "r²SCAN": 3.45, "HSE06": 3.45, "DD-PBE0": 3.43, "PBEsol": 3.39}, {"member": "Si in place of Hf, with one Hf vacancy, at charge -4", "r²SCAN": 4.42, "HSE06": 4.38, "DD-PBE0": 4.36, "PBEsol": 4.15}, {"member": "Zr in place of Hf, with one Hf vacancy, at charge -4", "r²SCAN": 3.31, "HSE06": 3.28, "DD-PBE0": 3.26, "PBEsol": 3.19}, {"member": "La in place of Hf, with one Hf vacancy, at charge -5", "r²SCAN": 3.58, "HSE06": 3.6, "DD-PBE0": 3.58, "PBEsol": 3.45}], "agreement": {"margin": 0.05, "all methods": {"on_each_member's_sign": {"agree": 6, "disagree": 0}, "on_each_pair's_order": {"agree": 15, "disagree": 0}}, "HSE06 against r²SCAN": {"on_each_member's_sign": {"agree": 6, "disagree": 0}, "on_each_pair's_order": {"agree": 15, "disagree": 0}, "mean_difference": 0.025, "mean_absolute_difference_as_percent_of_the_mean_size": 1.6, "mean_absolute_difference_in_changes_between_members_as_percent_of_their_mean_size": 6.0}, "DD-PBE0 against r²SCAN": {"on_each_member's_sign": {"agree": 6, "disagree": 0}, "on_each_pair's_order": {"agree": 15, "disagree": 0}, "mean_difference": 0.00833, "mean_absolute_difference_as_percent_of_the_mean_size": 1.7, "mean_absolute_difference_in_changes_between_members_as_percent_of_their_mean_size": 6.4}, "PBEsol against r²SCAN": {"on_each_member's_sign": {"agree": 6, "disagree": 0}, "on_each_pair's_order": {"agree": 15, "disagree": 0}, "mean_difference": -0.153, "mean_absolute_difference_as_percent_of_the_mean_size": 5.0, "mean_absolute_difference_in_changes_between_members_as_percent_of_their_mean_size": 9.2}}}, {"quantity": "migration barrier in the easiest direction less the perfect crystal's, in eV", "methods_and_checks": ["r²SCAN forms and saddles in the DFT code, from a learned potential's search, with the other methods as single points on those structures, scaled to their own lattices. They're at 0 K, with one defect in a small periodic cell. Each migration barrier counts from the lowest state in its own cell, so a boundary that binds the mover can have a higher one than the crystal and still carry more. A migration barrier leaves out the cost of forming the defect. A charged cell has no correction for its images. No antisites were sought. DD-PBE0 is a dielectric-dependent hybrid, whose share of exact exchange, 0.22, is one over r²SCAN's electronic permittivity of the host. This sort missed its lab check, of migration barriers in oxides. The mean error of r²SCAN was 2.69 eV for 6 measured activation energies, none in HfO₂ (75% of their size, with all of ours too low). Differences between movers in one oxide were off by 2.33 eV, or 166% of their measured size. A measured one can include the cost of forming the defect, which a migration barrier doesn't."], "members": [{"member": "the O vacancy, at charge +2", "r²SCAN": 0.42, "HSE06": 0.44, "DD-PBE0": 0.43, "PBEsol": 0.39}, {"member": "the O vacancy, at charge 0", "note": "For the O vacancy, at the boundary: it probably lies lower just beyond the searched zone, so it may not stay at the boundary. For the O vacancy, in the perfect crystal: the final single point at its highest point in any direction is magnetic, which lowers it by 0.13 eV in r²SCAN, 0.20 eV in HSE06 and 0.21 eV in DD-PBE0, and it wasn't relaxed in that state.", "r²SCAN": 0.36, "HSE06": 0.36, "DD-PBE0": 0.36, "PBEsol": 0.23}, {"member": "Al in place of Hf, with one Hf vacancy, at charge -5", "note": "For Al in place of Hf, with one Hf vacancy, at the boundary: its route along [010] passes a form with an atom on another element's site, and such routes weren't sought systematically.", "r²SCAN": 1.32, "HSE06": 1.21, "DD-PBE0": 1.22, "PBEsol": 1.29}, {"member": "Si in place of Hf, with one Hf vacancy, at charge -4", "r²SCAN": 1.22, "HSE06": 1.03, "DD-PBE0": 1.04, "PBEsol": 1.08}, {"member": "Zr in place of Hf, with one Hf vacancy, at charge -4", "r²SCAN": 0.49, "HSE06": 0.36, "DD-PBE0": 0.36, "PBEsol": 0.49}, {"member": "La in place of Hf, with one Hf vacancy, at charge -5", "r²SCAN": 0.54, "HSE06": 0.61, "DD-PBE0": 0.61, "PBEsol": 0.57}], "agreement": {"margin": 0.05, "all methods": {"on_each_member's_sign": {"agree": 6, "disagree": 0}, "on_each_pair's_order": {"agree": 12, "disagree": 1, "too_close_to_tell": 2}}, "HSE06 against r²SCAN": {"on_each_member's_sign": {"agree": 6, "disagree": 0}, "on_each_pair's_order": {"agree": 12, "disagree": 1, "too_close_to_tell": 2}, "mean_difference": -0.0567, "mean_absolute_difference_as_percent_of_the_mean_size": 12.0, "mean_absolute_difference_in_changes_between_members_as_percent_of_their_mean_size": 25.7}, "DD-PBE0 against r²SCAN": {"on_each_member's_sign": {"agree": 6, "disagree": 0}, "on_each_pair's_order": {"agree": 12, "disagree": 1, "too_close_to_tell": 2}, "mean_difference": -0.055, "mean_absolute_difference_as_percent_of_the_mean_size": 11.3, "mean_absolute_difference_in_changes_between_members_as_percent_of_their_mean_size": 24.4}, "PBEsol against r²SCAN": {"on_each_member's_sign": {"agree": 6, "disagree": 0}, "on_each_pair's_order": {"agree": 14, "disagree": 0, "too_close_to_tell": 1}, "mean_difference": -0.05, "mean_absolute_difference_as_percent_of_the_mean_size": 8.3, "mean_absolute_difference_in_changes_between_members_as_percent_of_their_mean_size": 17.1}}}]}